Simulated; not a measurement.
{"material": "Im-3m Ta(100) on I-42m NiSi₃P₄(100)", "family": "metals on semiconductors and insulators", "design": {"substrate": "NiSi3P4", "film": "Ta", "fit": 1}, "method": "One abrupt interface between two stoichiometric slabs in vacuum, at 0 K, with the film strained to the substrate. Indices are on the axes of each space group's standard setting. Each crystal was relaxed beforehand in r²SCAN+rVV10 in VASP. The learned potential PET-MAD ranked its faces and endings, and with D3 chose the arrangement, and but for magnetic metals and some other magnets set the film's thinning and inner displacements and each slab's far face, which DFT holds as they are. r²SCAN+rVV10 in our DFT code (PAW, 480 eV, dipole correction) relaxed up to 6 Å on each side of the interface, and the same atoms of each slab alone, for up to three pairs of endings. The values are those of the pair with the highest work of separation less the cost of its two cuts, which is the potential's less what the bare slabs gain in DFT. Band edges are those of the unstrained bulk crystals in HSE06, plus any spin–orbit shift from r²SCAN in VASP, lined up by the atoms' potentials in each slab's middle, and followed to the interface along any field there.", "check_against_measurements": {"summary": "The barriers were compared with published measurements on 249 pairs, whatever face was measured and with a pair's two barriers related by its measured gap, and were 0.45 eV off for electrons and 0.53 for holes (root mean square), with the largest misses on wide gaps. Their differences between two substrates under one metal beat predicting none, though for electrons only narrowly without the gaps of over 5 eV, but those between two metals on one substrate didn't: they were 0.44 eV off against 0.38, though 70% of those measured at 0.2 eV or more had the right sign. The works were compared with those of 62 pairs, mostly from liquid drops on ceramics or glass and then raised by 28% (the median by which the solid metals' calculated surface energies exceed their liquids' measured surface tensions), and were 0.76 J/m² too high on average, most of all on nitrides, SiC and diamond, and their differences were worse than predicting none (1.04 against 0.54 J/m²). The dipole is unchecked. Where two metals' barriers were calculated to differ by 0.65 eV or more, the measured difference was typically a third of that, so a ranking of metals is the calculation's, and may not hold in real contacts. The 25 electron barriers that were calculated at 0.6 eV or less, with 1.5 eV or more for holes, were 0.5 eV too low on average. About a fifth of the library was added after this comparison: most of its magnets, ordered alloys and semimetals, every crystal of over 24 atoms, and those with Pr, Nd or a noble gas. Eleven electron barriers with those metals, seven of them Cr's, were then 0.77 eV off, or 0.43 without Cr on BN, which was 2.2 eV too low. Three more were stopped unfinished.", "properties": {"electron barrier": {"bar": "missed, with an error in a change of substrate of 0.63 eV, against a bar of 0.40 and 1.31 for predicting no change", "least_change_taken_as_resolved": "0.65 eV"}, "hole barrier": {"bar": "missed, with an error in a change of substrate of 0.80 eV, against a bar of 0.40 and 1.71 for predicting no change", "least_change_taken_as_resolved": "0.8 eV"}}, "failed": {"a barrier's change between two metals on one substrate": "an error of 0.44 eV, against a bar of 0.40 and 0.38 for predicting no change", "work of separation": "an error in a change of 1.04 J/m², against a bar of 0.45 and 0.54 for predicting no change"}}, "warnings": ["Nothing tests how far the two crystals would react in time, or whether this interface could be grown. Other faces, endings or oxygen contents can give very different values."], "caution": "Some of these results are doubtful; see the notes after them.", "substrate": {"formula": "NiSi3P4", "space_group": "I-42m", "lattice_lengths_A": [5.155, 5.155, 10.338], "face": "(100)", "cells_in_the_ending": 1, "outer_planes_before_relaxing": "P₂, NiSi₃ at 1.3 Å, P₄ at 2.6 Å (the cut goes through a plane of P₄, and leaves it partly filled, with P₂)", "on_the_relaxed_bare_face": "each element's outermost atom lies at a depth of 0.0 Å for P, 1.2 Å for Si and 1.7 Å for Ni", "hse06_gap_eV": 0.91, "r2scan_rvv10_gap_without_spin_orbit_coupling_eV": 0.42, "spin_orbit_coupling_included": false, "bare_ionisation_energy_eV": 5.35, "bare_electron_affinity_eV": 4.44}, "film": {"formula": "Ta", "space_group": "Im-3m", "lattice_lengths_A": [3.294, 3.294, 3.294], "face": "(100)", "cells_in_the_ending": 1, "outer_planes_before_relaxing": "Ta, Ta at 1.6 Å", "note": "The lattice lengths are the unstrained crystal's, and the bare levels the strained film's.", "bare_work_function_eV": 4.02}, "fit": "10 cells of Ta(100) on 2 of NiSi₃P₄(100), with [013] along [010], in 106.6 Å² and 214 atoms; the film is strained by −0.8% and −1.0% in the plane and +1.4% along its normal", "values": {"electron_barrier_eV": 0.51, "hole_barrier_eV": 0.41, "work_of_separation_J_per_m2": 4.22, "shortest_distance_across_A": 2.4, "interface_dipole_eV": -0.93}, "standard_errors": {"electron_barrier_eV": 0.2, "hole_barrier_eV": 0.2, "interface_dipole_eV": 0.2}, "definitions": {"electron_barrier_eV": "The substrate's conduction edge less the Fermi level.", "hole_barrier_eV": "The Fermi level less the substrate's valence edge.", "work_of_separation_J_per_m2": "The energy to part the interface into two relaxed slabs, with the film still strained.", "shortest_distance_across_A": "The shortest distance between an atom of the substrate and one of the film.", "interface_dipole_eV": "How far joining raises the film's levels against the substrate's, from where a common vacuum level puts them.", "standard_errors": "Rough allowances for tied endings, a field in a slab, charge in r²SCAN's bands or a semimetal's gap on the k-mesh. They aren't statistical, and leave out the method's own error."}, "search": ["the learned potential PET-MAD, with D3's dispersion, relaxed 32 placings of 2 pairs of endings, and has a work of separation of 4.55 J/m² for this one", "NiSi₃P₄ ends, before relaxing and in one cell of its face, in P₂, NiSi₃ at 1.3 Å, P₄ at 2.6 Å (the cut goes through a plane of P₄, and leaves it partly filled, with P₂)"], "other_endings": ["in the same DFT with NiSi₃P₄ ending in another arrangement of the same planes, which ranks 0.28 J/m² behind: electron barrier 0.39 eV, hole barrier 0.53 eV, dipole −0.94 eV and work of separation 4.14 J/m², with a bare ionisation energy of 5.48 eV for NiSi₃P₄ and Ta–P nearest across (its joined cell's furthest atom, of P, moved 1.75 Å; less sure, for a field in a slab, states deep in a bare slab's gap, a rearranged joined cell, a rearranged bare slab and the start of a reaction or of mixing)"], "bonding": "shortest distance across 2.40 Å (Ta–P, the film's atom first); contacts within 1.17 times their covalent radii and 0.7 Å of both atoms' shortest: Ta–P 21.6 per nm² at 2.40–2.84 Å, Ta–Ni 6.6 per nm² at 2.50–2.92 Å, Ta–Si 17.8 per nm² at 2.54–2.98 Å", "structure": {"cell_A": [[10.31, 0.0, 0.0], [0.0, 10.338, 0.0], [0.0, 0.0, 48.0]], "symbols": "P P Ni Si Si Si P P P P Ni Si Si Si P P P P Ni Si Si Si P P P P Ni Si Si Si P P P P Ni Si Si Si P P P P Ni Si Si Si P P P P Ni Si Si Si P P P P Ni Si Si Si P P P P Ni Si Si Si P P P P Ni Si Si Si P P P P Ni Si Si Si P P P P Ni Si Si Si P P P P Ni Si Si Si P P P P Ni Si Si Si P P P P Ni Si Si Si P P P P Ni Si Si Si P P P P Ni Si Si Si P P P P Ni Si Si Si P P Ta Ta Ta Ta Ta Ta Ta Ta Ta Ta Ta Ta Ta Ta Ta Ta Ta Ta Ta Ta Ta Ta Ta Ta Ta Ta Ta Ta Ta Ta Ta Ta Ta Ta Ta Ta Ta Ta Ta Ta Ta Ta Ta Ta Ta Ta Ta Ta Ta Ta Ta Ta Ta Ta Ta Ta Ta Ta Ta Ta Ta Ta Ta Ta Ta Ta Ta Ta Ta Ta", "substrate_atoms": 144, "positions_from_the_learned_potential_A": [[1.7, 4.58, 7.26], [3.3, 6.23, 7.32], [0.87, 9.7, 8.99], [5.1, 5.34, 8.59], [2.26, 7.88, 8.66], [2.79, 2.78, 8.31], [4.04, 9.04, 9.65], [1.3, 1.42, 9.55], [3.86, 3.98, 9.92], [1.31, 6.38, 10.07], [2.6, 5.13, 11.24], [2.55, 10.32, 10.84], [10.3, 2.53, 11.05], [0.03, 7.82, 11.16], [1.3, 3.88, 12.35], [3.84, 6.44, 12.37], [1.31, 9.17, 12.41], [3.87, 1.19, 12.36], [0.0, 0.0, 13.65], [0.0, 5.17, 13.65], [2.58, 7.75, 13.65], [2.58, 2.58, 13.65], [3.91, 9.11, 14.9], [1.25, 1.23, 14.9], [3.82, 3.94, 14.99], [1.33, 6.4, 14.99], [2.58, 5.17, 16.23], [2.58, 0.0, 16.23], [5.15, 2.58, 16.23], [0.0, 7.75, 16.23], [1.33, 3.94, 17.48], [3.82, 6.4, 17.48], [1.25, 9.11, 17.56], [3.91, 1.23, 17.56], [0.0, 0.0, 18.81], [5.15, 5.17, 18.81], [2.58, 7.75, 18.81], [2.58, 2.58, 18.81], [3.91, 9.11, 20.05], [1.25, 1.23, 20.05], [3.82, 3.94, 20.14], [1.33, 6.4, 20.14], [2.58, 5.17, 21.39], [2.58, 0.0, 21.39], [0.0, 2.58, 21.39], [0.0, 7.75, 21.39], [1.33, 3.94, 22.63], [3.82, 6.4, 22.63], [1.25, 9.11, 22.72], [3.91, 1.23, 22.72], [0.0, 0.0, 23.96], [0.0, 5.17, 23.96], [2.58, 7.75, 23.96], [2.58, 2.58, 23.96], [3.83, 9.19, 25.23], [1.33, 1.15, 25.21], [3.89, 3.86, 25.3], [1.35, 6.42, 25.27], [2.66, 5.2, 26.42], [2.53, 10.29, 26.79], [0.11, 2.52, 26.48], [0.03, 7.79, 26.5], [1.37, 3.96, 27.59], [3.94, 6.41, 27.64], [1.25, 8.9, 28.09], [3.85, 1.25, 28.09], [9.84, 9.73, 29.24], [9.88, 4.9, 28.55], [3.56, 7.19, 29.76], [1.45, 3.01, 29.71], [4.47, 4.06, 29.97], [0.53, 6.2, 30.07], [6.86, 4.58, 7.26], [8.45, 6.23, 7.32], [6.03, 9.7, 8.99], [10.25, 5.34, 8.59], [7.42, 7.88, 8.66], [7.95, 2.78, 8.31], [9.19, 9.04, 9.65], [6.45, 1.42, 9.55], [9.02, 3.98, 9.92], [6.46, 6.38, 10.07], [7.76, 5.13, 11.24], [7.71, 10.32, 10.84], [5.15, 2.53, 11.05], [5.18, 7.82, 11.16], [6.46, 3.88, 12.35], [8.99, 6.44, 12.37], [6.47, 9.17, 12.41], [9.02, 1.19, 12.36], [5.15, 0.0, 13.65], [5.15, 5.17, 13.65], [7.73, 7.75, 13.65], [7.73, 2.58, 13.65], [9.06, 9.11, 14.9], [6.4, 1.23, 14.9], [8.98, 3.94, 14.99], [6.49, 6.4, 14.99], [7.73, 5.17, 16.23], [7.73, 0.0, 16.23], [10.31, 2.58, 16.23], [5.15, 7.75, 16.23], [6.49, 3.94, 17.48], [8.98, 6.4, 17.48], [6.4, 9.11, 17.56], [9.06, 1.23, 17.56], [5.15, 0.0, 18.81], [10.31, 5.17, 18.81], [7.73, 7.75, 18.81], [7.73, 2.58, 18.81], [9.06, 9.11, 20.05], [6.4, 1.23, 20.05], [8.98, 3.94, 20.14], [6.49, 6.4, 20.14], [7.73, 5.17, 21.39], [7.73, 0.0, 21.39], [5.15, 2.58, 21.39], [5.15, 7.75, 21.39], [6.49, 3.94, 22.63], [8.98, 6.4, 22.63], [6.4, 9.11, 22.72], [9.06, 1.23, 22.72], [5.15, 0.0, 23.96], [5.15, 5.17, 23.96], [7.73, 7.75, 23.96], [7.73, 2.58, 23.96], [9.06, 9.12, 25.17], [6.38, 1.27, 25.13], [8.96, 3.91, 25.33], [6.45, 6.44, 25.31], [7.49, 5.02, 26.65], [7.77, 0.14, 26.42], [5.14, 2.44, 26.63], [5.13, 7.91, 26.53], [6.69, 3.32, 27.93], [8.79, 6.54, 27.47], [6.35, 9.44, 27.78], [9.3, 1.07, 27.78], [5.59, 0.55, 29.3], [5.78, 5.3, 28.44], [8.19, 8.39, 28.64], [8.75, 1.93, 29.78], [7.68, 5.12, 30.17], [6.57, 8.07, 30.2], [9.73, 4.04, 40.74], [8.71, 1.97, 39.28], [9.74, 4.04, 37.6], [8.71, 1.97, 35.9], [9.75, 4.01, 34.26], [8.69, 1.95, 32.57], [9.71, 4.04, 30.94], [0.46, 0.94, 40.74], [9.74, 9.21, 39.28], [0.46, 0.93, 37.6], [9.74, 9.21, 35.9], [0.47, 0.95, 34.22], [9.77, 9.25, 32.58], [0.54, 0.98, 30.95], [1.49, 8.17, 40.74], [0.46, 6.1, 39.28], [1.49, 8.17, 37.6], [0.46, 6.1, 35.9], [1.5, 8.2, 34.26], [0.47, 6.15, 32.68], [1.49, 8.35, 30.7], [6.64, 3.0, 40.74], [5.61, 0.94, 39.28], [6.65, 3.0, 37.6], [5.62, 0.94, 35.9], [6.63, 2.96, 34.26], [5.6, 0.94, 32.5], [6.61, 2.94, 30.69], [7.67, 10.24, 40.74], [6.64, 8.17, 39.28], [7.68, 10.24, 37.6], [6.65, 8.17, 35.9], [7.68, 10.27, 34.24], [6.65, 8.18, 32.73], [7.67, 10.21, 30.92], [8.7, 7.14, 40.74], [7.67, 5.07, 39.28], [8.71, 7.14, 37.6], [7.68, 5.07, 35.9], [8.73, 7.16, 34.28], [7.66, 5.03, 32.73], [8.73, 7.18, 31.02], [3.55, 1.97, 40.74], [2.52, 10.24, 39.28], [3.55, 1.97, 37.6], [2.52, 10.24, 35.9], [3.56, 1.95, 34.25], [2.54, 10.26, 32.53], [3.56, 1.88, 30.63], [4.58, 9.21, 40.74], [3.55, 7.14, 39.28], [4.58, 9.2, 37.6], [3.55, 7.14, 35.9], [4.57, 9.23, 34.23], [3.51, 7.19, 32.6], [4.56, 9.24, 30.89], [5.61, 6.11, 40.74], [4.58, 4.04, 39.28], [5.61, 6.1, 37.6], [4.58, 4.04, 35.9], [5.59, 6.09, 34.27], [4.58, 3.95, 32.62], [5.59, 6.05, 31.02], [2.52, 5.07, 40.74], [1.49, 3.0, 39.28], [2.52, 5.07, 37.6], [1.49, 3.0, 35.9], [2.53, 5.07, 34.24], [1.53, 2.99, 32.59], [2.52, 5.09, 30.97]], "relaxed_positions_A": [[1.7, 4.58, 7.26], [3.3, 6.23, 7.32], [0.87, 9.7, 8.99], [5.1, 5.34, 8.59], [2.26, 7.88, 8.66], [2.79, 2.78, 8.31], [4.04, 9.04, 9.65], [1.3, 1.42, 9.55], [3.86, 3.98, 9.92], [1.31, 6.38, 10.07], [2.6, 5.13, 11.24], [2.55, 10.32, 10.84], [10.3, 2.53, 11.05], [0.03, 7.82, 11.16], [1.3, 3.88, 12.35], [3.84, 6.44, 12.37], [1.31, 9.17, 12.41], [3.87, 1.19, 12.36], [0.0, 0.0, 13.65], [0.0, 5.17, 13.65], [2.58, 7.75, 13.65], [2.58, 2.58, 13.65], [3.91, 9.11, 14.9], [1.25, 1.23, 14.9], [3.82, 3.94, 14.99], [1.33, 6.4, 14.99], [2.58, 5.17, 16.23], [2.58, 0.0, 16.23], [5.15, 2.58, 16.23], [0.0, 7.75, 16.23], [1.33, 3.94, 17.48], [3.82, 6.4, 17.48], [1.25, 9.11, 17.56], [3.91, 1.23, 17.56], [0.0, 0.0, 18.81], [5.15, 5.17, 18.81], [2.58, 7.75, 18.81], [2.58, 2.58, 18.81], [3.91, 9.11, 20.05], [1.25, 1.23, 20.05], [3.82, 3.94, 20.14], [1.33, 6.4, 20.14], [2.58, 5.17, 21.39], [2.58, 0.0, 21.39], [0.0, 2.58, 21.39], [0.0, 7.75, 21.39], [1.33, 3.94, 22.63], [3.82, 6.4, 22.63], [1.25, 9.11, 22.72], [3.91, 1.23, 22.72], [0.0, 0.0, 23.96], [0.0, 5.17, 23.96], [2.58, 7.75, 23.96], [2.58, 2.58, 23.96], [3.82, 9.2, 25.24], [1.32, 1.15, 25.22], [3.87, 3.88, 25.3], [1.36, 6.4, 25.29], [2.67, 5.2, 26.47], [2.53, 10.29, 26.8], [0.11, 2.51, 26.51], [0.05, 7.79, 26.52], [1.36, 3.96, 27.63], [3.98, 6.4, 27.67], [1.25, 8.9, 28.11], [3.84, 1.29, 28.1], [9.83, 9.67, 29.37], [9.86, 4.86, 28.57], [3.58, 7.2, 29.8], [1.46, 3.0, 29.76], [4.51, 4.05, 30.02], [0.55, 6.18, 30.12], [6.86, 4.58, 7.26], [8.45, 6.23, 7.32], [6.03, 9.7, 8.99], [10.25, 5.34, 8.59], [7.42, 7.88, 8.66], [7.95, 2.78, 8.31], [9.19, 9.04, 9.65], [6.45, 1.42, 9.55], [9.02, 3.98, 9.92], [6.46, 6.38, 10.07], [7.76, 5.13, 11.24], [7.71, 10.32, 10.84], [5.15, 2.53, 11.05], [5.18, 7.82, 11.16], [6.46, 3.88, 12.35], [8.99, 6.44, 12.37], [6.47, 9.17, 12.41], [9.02, 1.19, 12.36], [5.15, 0.0, 13.65], [5.15, 5.17, 13.65], [7.73, 7.75, 13.65], [7.73, 2.58, 13.65], [9.06, 9.11, 14.9], [6.4, 1.23, 14.9], [8.98, 3.94, 14.99], [6.49, 6.4, 14.99], [7.73, 5.17, 16.23], [7.73, 0.0, 16.23], [10.31, 2.58, 16.23], [5.15, 7.75, 16.23], [6.49, 3.94, 17.48], [8.98, 6.4, 17.48], [6.4, 9.11, 17.56], [9.06, 1.23, 17.56], [5.15, 0.0, 18.81], [10.31, 5.17, 18.81], [7.73, 7.75, 18.81], [7.73, 2.58, 18.81], [9.06, 9.11, 20.05], [6.4, 1.23, 20.05], [8.98, 3.94, 20.14], [6.49, 6.4, 20.14], [7.73, 5.17, 21.39], [7.73, 0.0, 21.39], [5.15, 2.58, 21.39], [5.15, 7.75, 21.39], [6.49, 3.94, 22.63], [8.98, 6.4, 22.63], [6.4, 9.11, 22.72], [9.06, 1.23, 22.72], [5.15, 0.0, 23.96], [5.15, 5.17, 23.96], [7.73, 7.75, 23.96], [7.73, 2.58, 23.96], [9.07, 9.13, 25.19], [6.38, 1.26, 25.15], [8.95, 3.91, 25.34], [6.45, 6.42, 25.32], [7.53, 5.03, 26.7], [7.78, 0.15, 26.45], [5.13, 2.47, 26.63], [5.12, 7.91, 26.51], [6.7, 3.3, 27.94], [8.83, 6.54, 27.53], [6.36, 9.44, 27.8], [9.33, 1.03, 27.86], [5.6, 0.61, 29.34], [5.84, 5.32, 28.44], [8.18, 8.39, 28.67], [8.76, 1.93, 29.82], [7.69, 5.13, 30.17], [6.58, 8.08, 30.24], [9.74, 4.03, 40.8], [8.71, 1.96, 39.34], [9.75, 4.03, 37.66], [8.72, 1.96, 35.96], [9.75, 4.0, 34.33], [8.7, 1.93, 32.63], [9.73, 4.05, 31.0], [0.47, 0.93, 40.8], [9.75, 9.2, 39.34], [0.47, 0.93, 37.66], [9.75, 9.2, 35.96], [0.46, 0.93, 34.28], [9.79, 9.23, 32.62], [0.58, 0.96, 31.03], [1.5, 8.16, 40.8], [0.47, 6.1, 39.34], [1.5, 8.16, 37.66], [0.47, 6.1, 35.96], [1.5, 8.19, 34.32], [0.49, 6.13, 32.73], [1.5, 8.35, 30.73], [6.65, 3.0, 40.8], [5.62, 0.93, 39.34], [6.66, 2.99, 37.66], [5.63, 0.93, 35.96], [6.65, 2.96, 34.31], [5.6, 0.94, 32.58], [6.63, 2.95, 30.75], [7.68, 10.23, 40.8], [6.65, 8.16, 39.34], [7.69, 10.23, 37.66], [6.66, 8.16, 35.96], [7.69, 10.25, 34.3], [6.66, 8.18, 32.77], [7.67, 10.21, 30.97], [8.71, 7.13, 40.8], [7.68, 5.06, 39.34], [8.72, 7.13, 37.66], [7.69, 5.06, 35.96], [8.73, 7.14, 34.32], [7.67, 5.03, 32.77], [8.76, 7.17, 31.06], [3.56, 1.96, 40.8], [2.53, 10.23, 39.34], [3.56, 1.96, 37.66], [2.53, 10.23, 35.96], [3.57, 1.95, 34.32], [2.56, 10.24, 32.61], [3.57, 1.87, 30.66], [4.59, 9.2, 40.8], [3.56, 7.13, 39.34], [4.59, 9.2, 37.66], [3.56, 7.13, 35.96], [4.59, 9.21, 34.31], [3.54, 7.17, 32.68], [4.58, 9.29, 30.9], [5.62, 6.1, 40.8], [4.59, 4.03, 39.34], [5.62, 6.1, 37.66], [4.59, 4.03, 35.96], [5.6, 6.08, 34.34], [4.59, 3.95, 32.68], [5.6, 6.05, 31.06], [2.53, 5.06, 40.8], [1.5, 2.99, 39.34], [2.53, 5.06, 37.66], [1.5, 2.99, 35.96], [2.54, 5.06, 34.31], [1.53, 2.99, 32.67], [2.54, 5.08, 31.02]], "largest_force_eV_per_A": 0.051}, "notes_on_the_results": {"known_limit": "Against measurements of liquid metals on crystals with a gap, this method's works of separation did worse than predicting no change. They are those of ideal, clean faces, and can be many times the measured ones, above all on diamond, SiC and nitrides. Our DFT code often warns that a k-mesh, which is shifted off Γ, lacks the crystal's symmetry. For 107 bulk crystals with that warning, the HSE06 gaps were within 0.1 eV of VASP's. Its effect on the slabs is untested. ", "warnings": ["Alone, the slab of NiSi₃P₄ has states deep in its gap, as a face that isn't fully reconstructed does. Its bare levels, the dipole and the work may therefore be far from a real surface's, and so may the line-up where the crystals hardly bond.", "The Fermi level has reached r²SCAN's own valence band, whose carriers hold it back, so the barriers are less sure. The edges are read just behind the relaxed atoms.", "The joined cell has rearranged, moving an atom of P in NiSi₃P₄ by 1.8 Å, and another search could end elsewhere.", "The crystals have begun to react or mix, and the values include that. These atoms have lost at least half of their shortest bonds to their own crystal, and are bonded to the other: 3 Si of NiSi₃P₄ (from P to Ta) and 3 P of NiSi₃P₄ (from Si to Ta).", "Alone, the slab of NiSi₃P₄ has rearranged, moving an atom of Si by 1.3 Å. Its bare levels are that slab's, and the work is measured against it."]}, "run_times": ["structure search with the learned potential PET-MAD and D3 (214 atoms): 904 s on 16 vCPUs (AMD EPYC).", "r²SCAN+rVV10 potentials and edges of a bulk crystal in our DFT code (8 atoms): 7 s on 16 vCPUs (Intel Xeon).", "HSE06 band edges of a bulk crystal in our DFT code (8 atoms): 8 s on 16 vCPUs (AMD EPYC).", "r²SCAN+rVV10 relaxation of a slab in our DFT code, 5 runs (70 to 214 atoms): 48 to 577 s each on 16 vCPUs (AMD EPYC, Intel Xeon).", "r²SCAN+rVV10 single point of a slab in our DFT code, 2 runs (214 atoms): 281 to 581 s each on 60 vCPUs (AMD EPYC).", "r²SCAN+rVV10 single point of a slab in our DFT code, 3 runs (70 to 144 atoms): 54 to 385 s each on 16 vCPUs (AMD EPYC, Intel Xeon)."]}